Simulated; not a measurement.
{"series": "Diffusion of Cu along the Σ5 (310)[001] symmetric tilt boundary of metals", "what_changes": "the host", "about": "These values are gathered from the members' own records, and the series may have further members that aren't given here. A pair of members is compared in the methods that have both. The methods disagree on it if two put it in opposite orders, each by more than any stated margin, and it's otherwise too close to tell if one is within that margin. Signs are counted likewise. A percentage is null where the mean size is within the margin. Agreement between methods doesn't show that they're right.", "quantities": [{"quantity": "activation energy in the easiest direction, in eV", "methods_and_checks": [{"for": ["Al (fcc)", "Mo (bcc)", "Rh (fcc)", "Ta (bcc)", "W (bcc)", "Ir (fcc)", "Au (fcc)"], "about": "r²SCAN forms and saddles in the DFT code, from a learned potential's search, with the other methods as single points on those structures, scaled to their own lattices. They're at 0 K, with one defect in a small periodic cell. Each activation energy counts from the lowest state in its own cell, so a boundary that binds the mover can have a higher one than the crystal and still carry more. H, B, C, N and O were made to travel only as interstitials. This sort missed its lab check, of activation energies in metals. Differences between guests in one metal were off by 0.41 eV, or 148% of their measured size. Differences between metals' self-diffusion were off by 0.50 eV, or 54% of their measured size. Most guests' measurements are of the triple product, which includes segregation, and were compared with the route's top over the guest in the perfect crystal. The median of three of our higher-energy boundaries stood for a polycrystal. Each was taken in its easiest direction, though a real polycrystal needs the harder ones too."}, {"for": ["Co (fcc)", "Ni (fcc)"], "about": "Each activation energy counts from the lowest state in its own cell, so a boundary that binds the mover can have a higher one than the crystal and still carry more. H, B, C, N and O were made to travel only as interstitials. This sort missed its lab check, of activation energies in metals. Differences between guests in one metal were off by 0.41 eV, or 148% of their measured size. Differences between metals' self-diffusion were off by 0.50 eV, or 54% of their measured size. Most guests' measurements are of the triple product, which includes segregation, and were compared with the route's top over the guest in the perfect crystal. The median of three of our higher-energy boundaries stood for a polycrystal. Each was taken in its easiest direction, though a real polycrystal needs the harder ones too."}], "members": [{"member": "Al (fcc)", "r²SCAN": 0.73, "PBEsol": 0.64, "RPBE": 0.54}, {"member": "Co (fcc)"}, {"member": "Ni (fcc)"}, {"member": "Mo (bcc)", "note": "For Cu as an interstitial, or on a site beside an interstitial Mo atom, at the boundary: at its highest point in either direction the two sides have sheared by 0.4 Å, which one defect couldn't do to a wide boundary, so that barrier may depend on the cell's width.", "r²SCAN": 2.05, "PBEsol": 1.88, "RPBE": 1.9}, {"member": "Rh (fcc)", "note": "For Cu as an interstitial, or on a site beside an interstitial Rh atom, at the boundary: its highest hop along [001] moves 7 atoms at once, by 9.9 Å in all, in a cell only 9.7 Å wide, so its barrier may depend on that width.", "r²SCAN": 1.35, "PBEsol": 1.46, "RPBE": 1.25}, {"member": "Ta (bcc)", "r²SCAN": 2.18, "PBEsol": 2.34, "RPBE": 2.15}, {"member": "W (bcc)", "r²SCAN": 2.57, "PBEsol": 2.29, "RPBE": 2.35}, {"member": "Ir (fcc)", "r²SCAN": 2.16, "PBEsol": 2.16, "RPBE": 2.03}, {"member": "Au (fcc)", "note": "For Cu as an interstitial, or on a site beside an interstitial Au atom, at the boundary: in this narrow cell it can travel through its periodic image, by a closed row of displaced atoms or by leaving a part of itself behind, which is no lone defect's route. Such forms, and the hops whose proposed paths do so, were set aside. ", "r²SCAN": 0.66, "PBEsol": 0.81, "RPBE": 0.61}]}, {"quantity": "segregation energy of the lowest state, in eV (negative where it's bound)", "methods_and_checks": [{"for": ["Al (fcc)", "Mo (bcc)", "Rh (fcc)", "Ta (bcc)", "W (bcc)", "Ir (fcc)", "Au (fcc)"], "about": "r²SCAN forms and saddles in the DFT code, from a learned potential's search, with the other methods as single points on those structures, scaled to their own lattices. They're at 0 K, with one defect in a small periodic cell. Each activation energy counts from the lowest state in its own cell, so a boundary that binds the mover can have a higher one than the crystal and still carry more. H, B, C, N and O were made to travel only as interstitials. This sort missed its lab check, of activation energies in metals. Differences between guests in one metal were off by 0.41 eV, or 148% of their measured size. Differences between metals' self-diffusion were off by 0.50 eV, or 54% of their measured size. Most guests' measurements are of the triple product, which includes segregation, and were compared with the route's top over the guest in the perfect crystal. The median of three of our higher-energy boundaries stood for a polycrystal. Each was taken in its easiest direction, though a real polycrystal needs the harder ones too."}, {"for": ["Co (fcc)", "Ni (fcc)"], "about": "Each activation energy counts from the lowest state in its own cell, so a boundary that binds the mover can have a higher one than the crystal and still carry more. H, B, C, N and O were made to travel only as interstitials. This sort missed its lab check, of activation energies in metals. Differences between guests in one metal were off by 0.41 eV, or 148% of their measured size. Differences between metals' self-diffusion were off by 0.50 eV, or 54% of their measured size. Most guests' measurements are of the triple product, which includes segregation, and were compared with the route's top over the guest in the perfect crystal. The median of three of our higher-energy boundaries stood for a polycrystal. Each was taken in its easiest direction, though a real polycrystal needs the harder ones too."}], "members": [{"member": "Al (fcc)", "r²SCAN": -0.44, "PBEsol": -0.49, "RPBE": -0.34}, {"member": "Co (fcc)"}, {"member": "Ni (fcc)"}, {"member": "Mo (bcc)", "note": "For Cu as an interstitial, or on a site beside an interstitial Mo atom, at the boundary: at its highest point in either direction the two sides have sheared by 0.4 Å, which one defect couldn't do to a wide boundary, so that barrier may depend on the cell's width.", "r²SCAN": -0.54, "PBEsol": -0.49, "RPBE": -0.46}, {"member": "Rh (fcc)", "note": "For Cu as an interstitial, or on a site beside an interstitial Rh atom, at the boundary: its highest hop along [001] moves 7 atoms at once, by 9.9 Å in all, in a cell only 9.7 Å wide, so its barrier may depend on that width.", "r²SCAN": -0.16, "PBEsol": -0.21, "RPBE": -0.15}, {"member": "Ta (bcc)", "r²SCAN": -0.8, "PBEsol": -0.85, "RPBE": -0.74}, {"member": "W (bcc)", "r²SCAN": -0.75, "PBEsol": -0.7, "RPBE": -0.64}, {"member": "Ir (fcc)", "r²SCAN": -0.25, "PBEsol": -0.23, "RPBE": -0.28}, {"member": "Au (fcc)", "note": "For Cu as an interstitial, or on a site beside an interstitial Au atom, at the boundary: in this narrow cell it can travel through its periodic image, by a closed row of displaced atoms or by leaving a part of itself behind, which is no lone defect's route. Such forms, and the hops whose proposed paths do so, were set aside. ", "r²SCAN": -0.23, "PBEsol": -0.26, "RPBE": -0.18}]}, {"quantity": "activation energy in the easiest direction less the perfect crystal's, in eV", "methods_and_checks": [{"for": ["Al (fcc)", "Mo (bcc)", "Rh (fcc)", "Ta (bcc)", "W (bcc)", "Ir (fcc)", "Au (fcc)"], "about": "r²SCAN forms and saddles in the DFT code, from a learned potential's search, with the other methods as single points on those structures, scaled to their own lattices. They're at 0 K, with one defect in a small periodic cell. Each activation energy counts from the lowest state in its own cell, so a boundary that binds the mover can have a higher one than the crystal and still carry more. H, B, C, N and O were made to travel only as interstitials. This sort missed its lab check, of activation energies in metals. Differences between guests in one metal were off by 0.41 eV, or 148% of their measured size. Differences between metals' self-diffusion were off by 0.50 eV, or 54% of their measured size. Most guests' measurements are of the triple product, which includes segregation, and were compared with the route's top over the guest in the perfect crystal. The median of three of our higher-energy boundaries stood for a polycrystal. Each was taken in its easiest direction, though a real polycrystal needs the harder ones too."}, {"for": ["Co (fcc)", "Ni (fcc)"], "about": "Each activation energy counts from the lowest state in its own cell, so a boundary that binds the mover can have a higher one than the crystal and still carry more. H, B, C, N and O were made to travel only as interstitials. This sort missed its lab check, of activation energies in metals. Differences between guests in one metal were off by 0.41 eV, or 148% of their measured size. Differences between metals' self-diffusion were off by 0.50 eV, or 54% of their measured size. Most guests' measurements are of the triple product, which includes segregation, and were compared with the route's top over the guest in the perfect crystal. The median of three of our higher-energy boundaries stood for a polycrystal. Each was taken in its easiest direction, though a real polycrystal needs the harder ones too."}], "members": [{"member": "Al (fcc)", "r²SCAN": -0.66, "PBEsol": -0.69, "RPBE": -0.6}, {"member": "Co (fcc)"}, {"member": "Ni (fcc)"}, {"member": "Mo (bcc)", "note": "For Cu as an interstitial, or on a site beside an interstitial Mo atom, at the boundary: at its highest point in either direction the two sides have sheared by 0.4 Å, which one defect couldn't do to a wide boundary, so that barrier may depend on the cell's width.", "r²SCAN": -2.18, "PBEsol": -2.18, "RPBE": -1.91}, {"member": "Rh (fcc)", "note": "For Cu as an interstitial, or on a site beside an interstitial Rh atom, at the boundary: its highest hop along [001] moves 7 atoms at once, by 9.9 Å in all, in a cell only 9.7 Å wide, so its barrier may depend on that width.", "r²SCAN": -2.09, "PBEsol": -2.32, "RPBE": -1.97}, {"member": "Ta (bcc)", "r²SCAN": -0.68, "PBEsol": -0.79, "RPBE": -0.8}, {"member": "W (bcc)", "r²SCAN": -2.73, "PBEsol": -2.71, "RPBE": -2.41}, {"member": "Ir (fcc)", "r²SCAN": -1.86, "PBEsol": -2.2, "RPBE": -1.78}, {"member": "Au (fcc)", "note": "For Cu as an interstitial, or on a site beside an interstitial Au atom, at the boundary: in this narrow cell it can travel through its periodic image, by a closed row of displaced atoms or by leaving a part of itself behind, which is no lone defect's route. Such forms, and the hops whose proposed paths do so, were set aside. ", "r²SCAN": -0.27, "PBEsol": -0.44, "RPBE": -0.18}]}, {"quantity": "activation energy of that mover's dilute flux in the easiest direction less the perfect crystal's, in eV (with the segregation energy counted)", "methods_and_checks": [{"for": ["Al (fcc)", "Mo (bcc)", "Rh (fcc)", "Ta (bcc)", "W (bcc)", "Ir (fcc)", "Au (fcc)"], "about": "r²SCAN forms and saddles in the DFT code, from a learned potential's search, with the other methods as single points on those structures, scaled to their own lattices. They're at 0 K, with one defect in a small periodic cell. Each activation energy counts from the lowest state in its own cell, so a boundary that binds the mover can have a higher one than the crystal and still carry more. H, B, C, N and O were made to travel only as interstitials. This sort missed its lab check, of activation energies in metals. Differences between guests in one metal were off by 0.41 eV, or 148% of their measured size. Differences between metals' self-diffusion were off by 0.50 eV, or 54% of their measured size. Most guests' measurements are of the triple product, which includes segregation, and were compared with the route's top over the guest in the perfect crystal. The median of three of our higher-energy boundaries stood for a polycrystal. Each was taken in its easiest direction, though a real polycrystal needs the harder ones too."}, {"for": ["Co (fcc)", "Ni (fcc)"], "about": "Each activation energy counts from the lowest state in its own cell, so a boundary that binds the mover can have a higher one than the crystal and still carry more. H, B, C, N and O were made to travel only as interstitials. This sort missed its lab check, of activation energies in metals. Differences between guests in one metal were off by 0.41 eV, or 148% of their measured size. Differences between metals' self-diffusion were off by 0.50 eV, or 54% of their measured size. Most guests' measurements are of the triple product, which includes segregation, and were compared with the route's top over the guest in the perfect crystal. The median of three of our higher-energy boundaries stood for a polycrystal. Each was taken in its easiest direction, though a real polycrystal needs the harder ones too."}], "members": [{"member": "Al (fcc)", "r²SCAN": -1.1, "PBEsol": -1.18, "RPBE": -0.94}, {"member": "Co (fcc)"}, {"member": "Ni (fcc)"}, {"member": "Mo (bcc)", "note": "For Cu as an interstitial, or on a site beside an interstitial Mo atom, at the boundary: at its highest point in either direction the two sides have sheared by 0.4 Å, which one defect couldn't do to a wide boundary, so that barrier may depend on the cell's width.", "r²SCAN": -2.72, "PBEsol": -2.67, "RPBE": -2.37}, {"member": "Rh (fcc)", "note": "For Cu as an interstitial, or on a site beside an interstitial Rh atom, at the boundary: its highest hop along [001] moves 7 atoms at once, by 9.9 Å in all, in a cell only 9.7 Å wide, so its barrier may depend on that width.", "r²SCAN": -2.24, "PBEsol": -2.53, "RPBE": -2.11}, {"member": "Ta (bcc)", "r²SCAN": -1.48, "PBEsol": -1.63, "RPBE": -1.53}, {"member": "W (bcc)", "r²SCAN": -3.48, "PBEsol": -3.42, "RPBE": -3.05}, {"member": "Ir (fcc)", "r²SCAN": -2.1, "PBEsol": -2.43, "RPBE": -2.05}, {"member": "Au (fcc)", "note": "For Cu as an interstitial, or on a site beside an interstitial Au atom, at the boundary: in this narrow cell it can travel through its periodic image, by a closed row of displaced atoms or by leaving a part of itself behind, which is no lone defect's route. Such forms, and the hops whose proposed paths do so, were set aside. ", "r²SCAN": -0.5, "PBEsol": -0.7, "RPBE": -0.36}]}]}